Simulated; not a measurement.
{"title": "Diffusion of Br through Ir, as an interstitial", "series": ["Br in elemental metals, between the sites", "Light impurities in Ir, between the sites"], "method": "Plane-wave PAW DFT in VASP 6.6.1, in a neutral periodic cell of the ideal crystal, of fixed size, with no spin–orbit coupling. The supercells have no spin, though PBEsol tested the guest's main structures for a moment. The learned potentials PET-OMat-S 1.0 and PET-MAD-S 1.6 proposed structures and shaped the optimiser's steps, and give none of the values. r²SCAN relaxed them with quicker settings: a coarse 2×2×2 k-mesh, a smearing of 0.2 eV, a cutoff of 400 eV, and softer PAW datasets, some with fewer semicore shells. Those also gave the guest's force constants, by central differences with the host held still. Its final energies are single points at 500 eV, with the recommended or harder datasets, on a 5×5×5 mesh in the coarse mesh's density (Harris's energy), extrapolated from a smearing of 0.1 eV to none. For those each structure was given any symmetry that it had within 0.1 Å, and stretched to those datasets' lattice, which was relaxed at 800 eV. r²SCAN+rVV10, PBEsol and RPBE gave single points at those structures on the coarse mesh, stretched to each one's own lattice (for r²SCAN+rVV10 only to first order, by the pressure), and take r²SCAN's correction for the mesh and its force constants. Each relaxed its own gases and elements.", "search": "Between them the potentials found 6 forms and tried 39 paths. r²SCAN's runs on those that could matter numbered 4 for single points, 1 for relaxations and 1 for searches for saddles. Each new saddle that converged was followed down to its ends. Twenty random cases were searched again, harder and from another seed but with the same potentials. They gave no path that was over 0.02 eV (1%) lower. The guest may push out a host atom that stays near, but the crystal has no other defect. In a real film, grain boundaries are often much faster than the lattice.", "definitions": "A migration barrier is the highest saddle of the lowest path found on which the guest can travel without end in those directions, over its lowest form. Directions are on the conventional cell's three axes. The diffusivity is a lone interstitial's, from harmonic transition-state theory for each hop found, summed over the crystal's network of them. It counts only the guest's own vibrations, and leaves out the host's, tunnelling, recrossing, expansion, melting and changes of phase. The theory fails where a barrier is under a few kT, and an error of 0.1 eV is 0.75 decades at 400 °C. The activation energy and D₀ are those of the tangent to ln D against 1/kT. The permeability is the interstitials' steady flux times a film's thickness, with 1 bar of each named gas on one side and no guest on the other. It assumes a dilute solution, surfaces in equilibrium with the gases, and that no compound of the guest forms, so under a reactive gas it's only a coefficient, to be scaled down to the guest's real activity. A relaxation volume is the defect's swelling of the crystal at a fixed shape: the rise in the cell's pressure times its volume, over the bulk modulus for an even scaling of the perfect crystal. A free crystal's can differ much where the crystal is anisotropic or its atoms shift under pressure, and a small one even in sign. The strain energy is roughly what the even swelling would release, and hasn't been taken off.", "known_errors": "We found no sound measurement for this sort of guest and host, so these values are unchecked. In tests, a still finer mesh moved barriers by up to 0.04 eV (3%) in eight cases, harder datasets at 600 eV by up to 0.01 eV (1%) in six, and a self-consistent density by as much in five. The fine mesh's own correction can be 0.2 eV (about 10%), so the path that the coarse one chose may not be quite the lowest. The cell's size wasn't tested. Relaxation volumes come from the coarse mesh, and were up to 12% off for five interstitials, and probably about 20% for copper's vacancy, though one doubtful test gave 50%. A hop that seemed to lie well under the highest had only one single point, which can miss its top.", "doubts": ["Some of these results are doubtful; see the notes after them."], "host": {"name": "Ir", "structure": "face-centred cubic", "space_group": "Fm-3m (225)", "r²SCAN lattice constants, Å": [3.853, 3.853, 3.853], "r²SCAN bulk modulus, under a uniform stretch with no relaxation, GPa": 378, "supercell": "108 sites, about 12 Å or more from their images"}, "traps": "In r²SCAN, a vacancy binds this guest by 7.81 eV. With vacancies in equilibrium, r²SCAN has only about 10^-48 of the guests as interstitials at 400 °C. So a measured diffusivity would be that much lower, unless the guest moves faster with vacancies, which wasn't calculated. Such traps lower the effective diffusivity, but not the steady permeation by interstitials.", "values": {"migration barrier in all three dimensions, eV": {"static": {"r²SCAN": 1.34, "r²SCAN+rVV10": 1.37, "PBEsol": 1.28, "RPBE": 1.17}, "with zero-point energies": {"r²SCAN": 1.32, "r²SCAN+rVV10": 1.35, "PBEsol": 1.25, "RPBE": 1.14}}, "agreement": "r²SCAN, r²SCAN+rVV10, PBEsol and RPBE put the lowest static barrier from 1.17 to 1.37 eV, a spread of 15% of r²SCAN's value.", "diffusivity": {"log₁₀ D, with D in m²/s": {"100 °C": {"r²SCAN": -24.0, "r²SCAN+rVV10": -24.4, "PBEsol": -23.1, "RPBE": -21.6}, "400 °C": {"r²SCAN": -15.9, "r²SCAN+rVV10": -16.1, "PBEsol": -15.4, "RPBE": -14.6}, "800 °C": {"r²SCAN": -12.2, "r²SCAN+rVV10": -12.3, "PBEsol": -11.9, "RPBE": -11.4}}, "activation energy at 400 °C, eV": {"r²SCAN": 1.34, "r²SCAN+rVV10": 1.37, "PBEsol": 1.28, "RPBE": 1.17}, "log₁₀ D₀ at 400 °C, with D₀ in m²/s": {"r²SCAN": -5.9, "r²SCAN+rVV10": -5.9, "PBEsol": -5.9, "RPBE": -5.9}}, "log₁₀ of the permeability, in atoms m⁻¹ s⁻¹": {"under Br₂": {"100 °C": {"r²SCAN": -149.9, "r²SCAN+rVV10": -150.2, "PBEsol": -148.2, "RPBE": -143.7}, "400 °C": {"r²SCAN": -75.2, "r²SCAN+rVV10": -75.4, "PBEsol": -74.3, "RPBE": -71.8}, "800 °C": {"r²SCAN": -40.5, "r²SCAN+rVV10": -40.7, "PBEsol": -39.9, "RPBE": -38.4}}, "under HBr and H₂": {"100 °C": {"r²SCAN": -157.6, "r²SCAN+rVV10": -157.8, "PBEsol": -155.7, "RPBE": -150.5}, "400 °C": {"r²SCAN": -79.7, "r²SCAN+rVV10": -79.8, "PBEsol": -78.7, "RPBE": -75.8}, "800 °C": {"r²SCAN": -43.5, "r²SCAN+rVV10": -43.6, "PBEsol": -42.8, "RPBE": -41.0}}}}, "the lowest form, in r²SCAN": {"form": "The guest lies 1.67 Å from the nearest site, which is one of Ir.", "guest's nearest atoms' distances, Å": {"Ir": [2.16, 2.16, 2.16, 2.16]}, "guest's Bader charge, e": 0.13, "guest's Bader volume, Å³": 11.8, "quanta of the guest's vibrations, meV": [46, 46, 46], "relaxation volume, Å³": 29.1, "strain energy of the fixed cell, eV": 0.65, "atoms around the guest (x y z from it, Å)": "Ir 1.25 1.25 1.25; Ir -1.25 -1.25 1.25; Ir 1.25 -1.25 -1.25; Ir -1.25 1.25 -1.25; Ir 0.96 0.96 -2.91; Ir -0.96 -0.96 -2.91; Ir 0.96 -0.96 2.91; Ir -0.96 0.96 2.91; Ir -2.91 0.96 0.96; Ir 2.91 -0.96 0.96; Ir 0.96 -2.91 0.96; Ir -0.96 2.91 0.96; Ir -2.91 -0.96 -0.96; Ir 2.91 0.96 -0.96; Ir 0.96 2.91 -0.96; Ir -0.96 -2.91 -0.96"}, "the highest saddle for travel in all three dimensions, in r²SCAN": {"on a hop in which": "the guest moves 1.67 Å", "form": "The guest lies 1.11 Å from the nearest site, which is one of Ir. Site with no atom of its own within 0.7 Å: Ir (1.1 Å from the guest). An atom of Ir (2.2 Å from the guest) lies off the sites, or shares one.", "guest's nearest atoms' distances, Å": {"Ir": [2.17, 2.21, 2.21, 2.44, 2.7, 2.7]}, "guest's Bader charge, e": 0.0, "guest's Bader volume, Å³": 12.3, "quanta of the guest's vibrations across the path, meV": [38, 49], "relaxation volume, Å³": 30.5, "strain energy of the fixed cell, eV": 0.71, "atoms around the guest (x y z from it, Å)": "Ir 0.63 1.97 0.63; Ir 0.63 -1.21 -1.74; Ir -1.74 -1.21 0.63; Ir -1.58 0.99 -1.58; Ir 0.45 -1.07 2.44; Ir 2.44 -1.07 0.45; Ir 2.41 0.96 -1.48; Ir -1.48 0.96 2.41; Ir 0.45 -3.01 0.45; Ir 0.41 2.90 -1.68; Ir -1.68 2.90 0.41; Ir 2.37 0.92 2.37"}, "path": {"about": "These hops can be repeated without end, with any steps between forms that differ by under 0.35 Å, which are taken to have no barrier and aren't listed. Energies here are r²SCAN's with the quicker settings, which can be 0.1 eV or more off, over form A, which is the lowest. A form with no energy wasn't fully relaxed in DFT, and its shape may be a learned potential's.", "forms": {"A": {"energy, eV": 0.0, "form": "The guest lies 1.67 Å from the nearest site, which is one of Ir.", "guest's nearest atoms' distances, Å": {"Ir": [2.16, 2.16, 2.16, 2.16]}}, "B": {"energy, eV": null, "form": "The guest lies 1.92 Å from the nearest site, which is one of Ir.", "guest's nearest atoms' distances, Å": {"Ir": [2.29, 2.29, 2.29, 2.29, 2.29, 2.29]}}}, "hops": [{"from": "A", "to": "B", "in which": "the guest moves 1.67 Å", "top, eV": 1.46}, {"from": "B", "to": "A", "in which": "the guest moves 1.67 Å", "top, eV": 1.46}]}, "notes_on_the_results": {"doubts": ["The fixed cell holds 0.65 eV of strain with the lowest interstitial, and in a larger one its energy would probably be lower by half of that or more.", "The fixed cell holds 0.71 eV of strain with the highest saddle, and in a larger one its energy would probably be lower by half of that or more."]}, "run_times": ["a perfect crystal, relaxed in r²SCAN in VASP, 3 runs (1 atoms): 59 to 123 s each on 32 vCPUs (AMD EPYC, Intel Xeon).", "a perfect crystal, relaxed in PBEsol in VASP, 2 runs (1 atoms): 42 to 45 s each on 32 vCPUs (AMD EPYC).", "a perfect crystal, relaxed in RPBE in VASP, 2 runs (1 atoms): 52 to 57 s each on 32 vCPUs (AMD EPYC).", "a perfect crystal, relaxed in r²SCAN+rVV10 in VASP, 2 runs (1 atoms): 91 to 92 s each on 32 vCPUs (AMD EPYC).", "a reference gas, relaxed in r²SCAN in VASP, with its vibrations, 3 runs (2 atoms): 171 to 225 s each on 16 vCPUs (AMD EPYC).", "a reference gas, relaxed in PBEsol in VASP, with its vibrations, 3 runs (2 atoms): 78 to 195 s each on 16 vCPUs (AMD EPYC).", "a reference gas, relaxed in RPBE in VASP, with its vibrations, 3 runs (2 atoms): 80 to 177 s each on 16 vCPUs (AMD EPYC).", "a reference gas, relaxed in r²SCAN+rVV10 in VASP, with its vibrations, 3 runs (2 atoms): 389 to 766 s each on 16 vCPUs (AMD EPYC).", "single points in r²SCAN and r²SCAN+rVV10 in VASP, with Bader charges by critic2, and r²SCAN's levels on the fine mesh, 3 runs (108 to 109 atoms): 2,092 to 5,321 s each on 32 vCPUs (Intel Xeon).", "a PBEsol single point in VASP, on the coarse mesh, 3 runs (108 to 109 atoms): 657 to 696 s each on 16 vCPUs (AMD EPYC, Intel Xeon).", "a RPBE single point in VASP, on the coarse mesh, 3 runs (108 to 109 atoms): 910 to 1,210 s each on 16 vCPUs (AMD EPYC).", "a search for forms and paths with the learned potential PET-OMat-S 1.0, which only proposes structures (109 atoms): 466 s on 8 vCPUs (AMD EPYC).", "a search for forms and paths with the learned potential PET-MAD-S 1.6, which only proposes structures (109 atoms): 865 s on 8 vCPUs (AMD EPYC).", "the choice of the next runs, with any further paths from the learned potential PET-OMat-S 1.0, 3 runs: 3 s each on 4 vCPUs (AMD EPYC, Intel Xeon).", "a r²SCAN single point in VASP, to screen a proposed structure, 4 runs (109 atoms): 614 to 852 s each on 16 vCPUs (AMD EPYC, Intel Xeon).", "a r²SCAN relaxation in VASP, with the guest's force constants (109 atoms): 3,445 s on 32 vCPUs (AMD EPYC).", "a r²SCAN search for a saddle in VASP, with the guest's force constants and a descent to its ends (109 atoms): 7,030 s on 32 vCPUs (Intel Xeon).", "PBEsol single points in VASP, with and without spin, 2 runs (109 atoms): 2,800 to 3,157 s each on 16 vCPUs (AMD EPYC)."]}